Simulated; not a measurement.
{"formula": "Y3NiIn5", "space_group": "P-62m", "property": "plasma frequency and Fermi velocity", "method": {"name": "r²SCAN", "program": "The DFT code and BoltzTraP2 26.3.1", "known_error": "In our tests on 28 metals, its plasma frequencies missed the measured ones by 13% in the median and were mostly too high, most of all in the magnets Fe and FeSn, at 1.7 and 2.6 times the measured."}, "notes": ["BoltzTraP2 interpolated the bands from 576 irreducible k-points. The sums over the Fermi surface are at 300 K, without spin–orbit coupling. The plasma frequency is Drude's, unscreened. All electrons are taken to have one mean free path λ, which isn't calculated. Correlations that make electrons heavier are left out."], "structure": {"cell": {"a": 7.444, "c": 4.401}, "sites": [["Y", "3f", 0.3914, 0, 0], ["Ni", "1a", 0, 0, 0], ["In", "2d", "1/3", "2/3", 0.5], ["In", "3g", 0.7644, 0, 0.5]], "relaxed_in": "r²SCAN", "starting_structure": "a guess, made by putting other elements into another crystal's structure, and relaxing or resizing it with learned potentials"}, "values": {"plasma_frequency_eV": 2.57, "rms_fermi_velocity_1e5_m_per_s": 4.6, "resistivity_times_mean_free_path_1e-16_ohm_m2": 36.1, "lowest_plasma_frequency_eV": 2.0, "highest_plasma_frequency_eV": 2.82, "resistivity_times_mean_free_path_along_best_axis_1e-16_ohm_m2": 31.7, "resistivity_times_mean_free_path_along_worst_axis_1e-16_ohm_m2": 49.6}, "ground_state": {"method": "r²SCAN", "program": "dft", "energy_above_hull_meV_per_atom": 0, "magnetic_order": "none"}, "notes_on_the_results": {"notes": ["The plasma frequency is 2.82 eV in the ab plane and 2.00 along c, with a root mean square of 2.57. On their own k-mesh, these sums have 0.28 states per eV and atom at the Fermi level.", "The resistivity times λ is 31.7 × 10⁻¹⁶ Ω m² in the ab plane and 49.6 along c, with a harmonic mean of 36.1."]}, "run_times": {"this_property": ["r²SCAN single point with band energies, 2 runs (9 atoms, 243 k-points): 20 s (bands at 48 k-points) and 28 s (bands at 96 k-points) on 4 vCPUs (AMD EPYC).", "r²SCAN single point with band energies, 5 runs (9 atoms, 243 k-points): from 16 s (bands at 220 k-points) to 25 s (bands at 576 k-points) on 16 vCPUs (AMD EPYC), summing to 1.8 min.", "BoltzTraP2, band interpolation and Boltzmann transport, 4 runs (9 atoms, 6 bands): from 5 s (48 irreducible k-points) to 8 s (576 irreducible k-points) on 4 vCPUs (AMD EPYC), summing to 23 s.", "Together these used 33 vCPU-minutes."]}}